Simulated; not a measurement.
{"series": "Core-level shifts of the host's atoms around a guest on a site of Si next to Zr on a site of Si in α-quartz SiO₂", "what_changes": "the guest and the charge, and with them at times the shape or the kind of site", "about": "These values are gathered from the members' own records, and the series may have further members that aren't given here. A pair of members is compared in the methods that have both. The methods disagree on it if two put it in opposite orders, each by more than any stated margin, and it's otherwise too close to tell if one is within that margin. Signs are counted likewise. A percentage is null where the mean size is within the margin. Agreement between methods doesn't show that they're right.", "quantities": [{"quantity": "the O 1s shift of any O that is bonded to H, or else of the defect's own O, or else of the one whose bonds it changes most, or if our count of bonds finds none, of the one within 5.5 Å that has the largest initial-state shift, against its own site in the perfect crystal (or, if it's on none, the mean of the sites), in eV", "methods_and_checks": ["Each is a ΔSCF shift in VASP, with a whole core hole, on r²SCAN's structure in a cell of 144 sites, and is positive for a higher binding energy. A small v is a vacancy. This method missed its lab check: r²SCAN's shifts of hosts' atoms were a mean 56% off those measured for the same bonds at surfaces, at interfaces and in films, mostly too large at charged defects and too small at neutral ones, and its shifts of guests were 89% off. That of Si–H in silicon had the wrong sign, and no metal's line was checked."], "members": [{"member": "As_Si–Zr_Si(+1)", "note": "The O is on or near a site of its own, 1.7 Å from the nearest part of the defect, and has 1 As at 1.66 Å and 1 Zr at 2.02 Å.", "r²SCAN": 1.2, "HSE06": 1.28, "PBEsol": 1.17}, {"member": "B_Si–Zr_Si(-1)", "note": "The O is on or near a site of its own, 1.5 Å from the nearest part of the defect, and has 1 B at 1.46 Å and 1 Zr at 1.89 Å.", "r²SCAN": -3.02, "HSE06": -3.02, "PBEsol": -2.89}, {"member": "C_Si–Zr_Si(0)", "note": "The O is on or near a site of its own, 1.4 Å from the nearest part of the defect, and has 1 C at 1.36 Å and 1 Zr at 1.97 Å.", "r²SCAN": -0.51, "HSE06": -0.48, "PBEsol": -0.48}, {"member": "Mg_Si–Zr_Si(-2)", "note": "The O is on or near a site of its own, 1.8 Å from the nearest part of the defect, and has 1 Zr at 1.84 Å and 1 Mg at 1.92 Å.", "r²SCAN": -4.91, "HSE06": -4.95, "PBEsol": -4.74}, {"member": "P_Si–Zr_Si(+1)", "note": "The O is on or near a site of its own, 1.5 Å from the nearest part of the defect, and has 1 P at 1.51 Å and 1 Zr at 2.03 Å.", "r²SCAN": 1.47, "HSE06": 1.53, "PBEsol": 1.44}], "agreement": {"margin": 0.1, "all methods": {"on_each_member's_sign": {"agree": 5, "disagree": 0}, "on_each_pair's_order": {"agree": 10, "disagree": 0}}, "HSE06 against r²SCAN": {"on_each_member's_sign": {"agree": 5, "disagree": 0}, "on_each_pair's_order": {"agree": 10, "disagree": 0}, "mean_difference": 0.026, "mean_absolute_difference_as_percent_of_the_mean_size": 1.9, "mean_absolute_difference_in_changes_between_members_as_percent_of_their_mean_size": 1.8}, "PBEsol against r²SCAN": {"on_each_member's_sign": {"agree": 5, "disagree": 0}, "on_each_pair's_order": {"agree": 10, "disagree": 0}, "mean_difference": 0.054, "mean_absolute_difference_as_percent_of_the_mean_size": 3.5, "mean_absolute_difference_in_changes_between_members_as_percent_of_their_mean_size": 3.3}}}]}